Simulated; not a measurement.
{"material": "P6₃/mmc SrIn₂P₂(0001) on Fm-3m PbTe(111)", "family": "junctions of semiconductors and insulators", "design": {"substrate": "PbTe", "film": "SrIn2P2", "fit": 1}, "method": "One abrupt interface between two stoichiometric slabs in vacuum, at 0 K, with the film strained to the substrate. Indices are on the axes of each space group's standard setting. Each crystal was relaxed beforehand in r²SCAN+rVV10 in VASP. The learned potential PET-MAD ranked its faces and endings, and with D3 chose the arrangement, and but for magnetic metals and some other magnets set the film's thinning and inner displacements and each slab's far face, which DFT holds as they are. r²SCAN+rVV10 in our DFT code (PAW, 480 eV, dipole correction) relaxed up to 6 Å on each side of the interface, and the same atoms of each slab alone, for up to three pairs of endings. The values are those of the pair with the highest work of separation less the cost of its two cuts, which is the potential's less what the bare slabs gain in DFT. Band edges are those of the unstrained bulk crystals in HSE06, plus any spin–orbit shift, lined up by the atoms' potentials in each slab's middle, and followed to the interface along any field there. The spin–orbit shifts of PbTe are HSE06's own, on that build. They're how far the whole zone's edges move, against the mean potential, when the coupling is turned on. The spin–orbit shifts of SrIn₂P₂ are from r²SCAN in VASP. For SrIn₂P₂, VASP's first run ended with a residual of over 0.02 in its density, so the shifts are a second's, which left the kinetic energy's density unmixed.", "check_against_measurements": {"summary": "The valence offsets were compared with published measurements on 103 pairs, whatever face was measured, and the conduction offsets on 40, many of them derived from measured gaps. They were 0.91 and 0.93 eV off (root mean square). Half of the valence offsets were within 0.38 eV, but 19 missed by over 1 eV, and the worst by 3.9 eV. Sorted afterwards, those with a face that is said to be made neutral by a partly filled plane, or with a warning of a field, did no better than predicting no change, and those with a gap of over 6 eV were about 1.2 eV off. The work and the dipole are unchecked. About a fifth of the library was added after this comparison: most of its magnets, ordered alloys and semimetals, every crystal of over 24 atoms, and those with Pr, Nd or a noble gas.", "properties": {"valence offset": {"bar": "missed, with a mean error in a change of 0.92 eV, against a bar of 0.35 and 1.76 for predicting no change", "least_change_taken_as_resolved": "0.95 eV"}, "conduction offset": {"bar": "missed, with a mean error in a change of 0.70 eV, against a bar of 0.35 and 1.42 for predicting no change", "least_change_taken_as_resolved": "0.95 eV"}}}, "known_limit": "Our DFT code often warns that a k-mesh, which is shifted off Γ, lacks the crystal's symmetry. For 107 bulk crystals with that warning, the HSE06 gaps were within 0.1 eV of VASP's. Its effect on the slabs is untested.", "warnings": ["Nothing tests how far the two crystals would react in time, or whether this interface could be grown. Other faces, endings or oxygen contents can give very different values."], "caution": "Some of these results are doubtful; see the notes after them.", "substrate": {"formula": "PbTe", "space_group": "Fm-3m", "lattice_lengths_A": [6.508, 6.508, 6.508], "face": "(111)", "cells_in_the_ending": 2, "outer_planes_before_relaxing": "Pb, Te₂ at 1.9 Å", "on_the_relaxed_bare_face": "each element's outermost atom lies at a depth of 0.0 Å for Pb and 1.4 Å for Te", "hse06_gap_eV": 0.2, "r2scan_rvv10_gap_without_spin_orbit_coupling_eV": 1.03, "spin_orbit_coupling_included": true, "bare_ionisation_energy_eV": 4.28, "bare_electron_affinity_eV": 4.08}, "film": {"formula": "SrIn2P2", "space_group": "P6_3/mmc", "lattice_lengths_A": [4.108, 4.108, 17.88], "face": "(0001)", "cells_in_the_ending": 1, "outer_planes_before_relaxing": "In, P at 1.1 Å", "on_the_relaxed_bare_face": "each element's outermost atom lies at a depth of 0.0 Å for In, 1.6 Å for P and 3.7 Å for Sr", "note": "The lattice lengths are the unstrained crystal's, and the bare levels the strained film's.", "hse06_gap_eV": 1.0, "r2scan_rvv10_gap_without_spin_orbit_coupling_eV": 0.78, "spin_orbit_coupling_included": true, "bare_ionisation_energy_eV": 4.51, "bare_electron_affinity_eV": 3.5}, "fit": "8 cells of SrIn₂P₂(0001) on 6 of PbTe(111), with [11-20] along [1-21], in 110.0 Å² and 192 atoms; the film is strained by −3.0% and −3.0% in the plane and +2.0% along its normal", "values": {"valence_offset_eV": null, "conduction_offset_eV": null, "work_of_separation_J_per_m2": 0.78, "shortest_distance_across_A": 2.8, "interface_dipole_eV": null, "alignment": null}, "standard_errors": {}, "definitions": {"valence_offset_eV": "The film's valence edge less the substrate's.", "conduction_offset_eV": "The film's conduction edge less the substrate's.", "work_of_separation_J_per_m2": "The energy to part the interface into two relaxed slabs, with the film still strained.", "shortest_distance_across_A": "The shortest distance between an atom of the substrate and one of the film.", "interface_dipole_eV": "How far joining raises the film's levels against the substrate's, from where a common vacuum level puts them."}, "search": ["the learned potential PET-MAD, with D3's dispersion, relaxed 32 placings, and has a work of separation of 0.81 J/m² for this one", "PbTe(111) is made neutral by a partly filled outer plane, and ends, before relaxing and in 2 cells of its face, in Pb, Te₂ at 1.9 Å", "SrIn₂P₂ ends, before relaxing and in one cell of its face, in In, P at 1.1 Å"], "other_endings": [], "bonding": "shortest distance across 2.80 Å (In–Te, the film's atom first); contacts within 1.17 times their covalent radii and 0.7 Å of both atoms' shortest: In–Te 1.8 per nm² at 2.80–2.86 Å, In–Pb 4.5 per nm² at 2.89–2.97 Å", "structure": {"cell_A": [[0.0, 7.97, 0.0], [-13.805, 0.0, 0.0], [0.0, 0.0, 64.0]], "symbols": "Pb Te Te Pb Pb Te Te Pb Pb Te Te Pb Pb Te Te Pb Pb Te Te Pb Pb Te Te Pb Pb Te Te Pb Pb Te Te Pb Pb Te Te Pb Pb Te Te Pb Pb Te Te Pb Pb Te Te Pb Pb Te Te Pb Pb Te Te Pb Pb Te Te Pb Pb Te Te Pb Pb Te Te Pb Pb Te Te Pb In P Sr P In In P Sr P In In P Sr P In In P Sr P In In P Sr P In In P Sr P In In P Sr P In In P Sr P In In P Sr P In In P Sr P In In P Sr P In In P Sr P In In P Sr P In In P Sr P In In P Sr P In In P Sr P In In P Sr P In In P Sr P In In P Sr P In In P Sr P In In P Sr P In In P Sr P In In P Sr P In In P Sr P In", "substrate_atoms": 72, "positions_from_the_learned_potential_A": [[-9.19, 0.08, 7.58], [-6.9, 6.65, 9.05], [-9.21, 2.64, 9.07], [-6.9, 1.4, 10.82], [-4.59, 5.35, 11.15], [-9.2, 0.0, 12.88], [-6.9, 3.99, 12.88], [-9.2, 2.66, 14.76], [-6.9, 6.64, 14.76], [-6.9, 1.33, 16.64], [-4.6, 5.31, 16.64], [-6.9, 3.99, 18.51], [-9.2, 7.97, 18.51], [-9.2, 2.66, 20.39], [-6.9, 6.64, 20.39], [-9.2, 5.31, 22.27], [-6.9, 1.33, 22.27], [-6.84, 4.04, 24.23], [-9.2, 7.93, 24.03], [-6.94, 6.7, 25.86], [-9.47, 2.43, 26.34], [-9.19, 5.27, 27.61], [-7.63, 1.1, 29.01], [-6.93, 4.03, 29.28], [-4.59, 0.08, 7.58], [-2.29, 6.65, 9.05], [-4.61, 2.64, 9.07], [-2.3, 1.4, 10.82], [-13.8, 5.35, 11.15], [-4.6, 0.0, 12.88], [-2.3, 3.99, 12.88], [-4.6, 2.66, 14.76], [-2.3, 6.64, 14.76], [-2.3, 1.33, 16.64], [-0.0, 5.31, 16.64], [-2.3, 3.99, 18.51], [-4.6, 7.97, 18.51], [-4.6, 2.66, 20.39], [-2.3, 6.64, 20.39], [-4.6, 5.31, 22.27], [-2.3, 1.33, 22.27], [-2.36, 4.05, 24.2], [-4.58, 0.03, 24.11], [-2.25, 6.68, 25.92], [-4.58, 2.95, 25.99], [-4.54, 5.61, 27.67], [-1.98, 1.2, 28.93], [-3.07, 3.9, 29.72], [-13.79, 0.08, 7.58], [-11.5, 6.65, 9.05], [-0.01, 2.64, 9.07], [-11.5, 1.4, 10.82], [-9.2, 5.35, 11.15], [0.0, 0.0, 12.88], [-11.5, 3.99, 12.88], [0.0, 2.66, 14.76], [-11.5, 6.64, 14.76], [-11.5, 1.33, 16.64], [-9.2, 5.31, 16.64], [-11.5, 3.99, 18.51], [0.0, 0.0, 18.51], [0.0, 2.66, 20.39], [-11.5, 6.64, 20.39], [0.0, 5.31, 22.27], [-11.5, 1.33, 22.27], [-11.52, 3.87, 24.18], [-13.78, 0.01, 24.01], [-11.68, 6.75, 26.04], [-0.02, 2.52, 26.54], [-0.03, 5.33, 27.86], [-11.61, 1.19, 28.04], [-11.44, 5.03, 29.57], [-5.91, 4.97, 56.42], [-4.76, 2.97, 55.17], [-7.06, 2.97, 53.21], [-5.91, 4.97, 51.17], [-4.76, 2.97, 49.99], [-4.77, 2.95, 47.22], [-5.92, 4.95, 46.04], [-7.07, 2.96, 44.05], [-4.77, 2.96, 42.05], [-5.92, 4.95, 40.88], [-5.91, 4.97, 38.1], [-4.76, 2.97, 36.92], [-7.05, 2.97, 34.91], [-5.9, 5.04, 33.1], [-4.83, 3.02, 31.92], [-2.46, 2.97, 56.42], [-1.31, 0.98, 55.17], [-3.61, 0.98, 53.21], [-2.46, 2.97, 51.17], [-1.31, 0.98, 49.99], [-1.32, 0.96, 47.22], [-2.47, 2.95, 46.04], [-3.62, 0.96, 44.05], [-1.32, 0.96, 42.05], [-2.47, 2.96, 40.88], [-2.46, 2.97, 38.1], [-1.31, 0.98, 36.92], [-3.63, 0.95, 34.92], [-2.45, 2.95, 33.04], [-1.44, 0.98, 31.72], [-5.91, 0.98, 56.42], [-4.76, 6.96, 55.17], [-7.06, 6.96, 53.21], [-5.91, 0.98, 51.17], [-4.76, 6.96, 49.99], [-4.77, 6.94, 47.22], [-5.92, 0.96, 46.04], [-7.07, 6.94, 44.05], [-4.77, 6.94, 42.05], [-5.92, 0.96, 40.88], [-5.91, 0.98, 38.1], [-4.76, 6.96, 36.92], [-7.06, 6.97, 34.93], [-5.87, 0.93, 32.92], [-4.82, 6.92, 31.37], [-2.46, 6.96, 56.42], [-1.31, 4.97, 55.17], [-3.61, 4.97, 53.21], [-2.46, 6.96, 51.17], [-1.31, 4.97, 49.99], [-1.32, 4.95, 47.22], [-2.47, 6.94, 46.04], [-3.62, 4.95, 44.05], [-1.32, 4.95, 42.05], [-2.47, 6.94, 40.88], [-2.46, 6.96, 38.1], [-1.31, 4.97, 36.92], [-3.61, 4.98, 34.93], [-2.52, 6.96, 32.9], [-1.29, 4.98, 31.83], [-12.82, 4.97, 56.42], [-11.67, 2.97, 55.17], [-0.16, 2.97, 53.21], [-12.82, 4.97, 51.17], [-11.67, 2.97, 49.99], [-11.67, 2.95, 47.22], [-12.82, 4.95, 46.04], [-0.16, 2.96, 44.05], [-11.67, 2.96, 42.05], [-12.82, 4.95, 40.88], [-12.82, 4.97, 38.1], [-11.67, 2.97, 36.92], [-0.15, 2.97, 34.95], [-12.79, 4.97, 32.99], [-11.64, 2.98, 31.67], [-9.36, 2.97, 56.42], [-8.21, 0.98, 55.17], [-10.51, 0.98, 53.21], [-9.36, 2.97, 51.17], [-8.21, 0.98, 49.99], [-8.22, 0.96, 47.22], [-9.37, 2.95, 46.04], [-10.52, 0.96, 44.05], [-8.22, 0.96, 42.05], [-9.37, 2.96, 40.88], [-9.36, 2.97, 38.1], [-8.21, 0.98, 36.92], [-10.54, 0.96, 34.91], [-9.39, 2.93, 32.94], [-8.15, 0.98, 31.76], [-12.82, 0.98, 56.42], [-11.67, 6.96, 55.17], [-0.16, 6.96, 53.21], [-12.82, 0.98, 51.17], [-11.67, 6.96, 49.99], [-11.67, 6.94, 47.22], [-12.82, 0.96, 46.04], [-0.16, 6.94, 44.05], [-11.67, 6.94, 42.05], [-12.82, 0.96, 40.88], [-12.82, 0.98, 38.1], [-11.67, 6.96, 36.92], [-0.18, 6.97, 34.9], [-12.86, 1.0, 32.72], [-11.66, 6.99, 31.67], [-9.36, 6.96, 56.42], [-8.21, 4.97, 55.17], [-10.51, 4.97, 53.21], [-9.36, 6.96, 51.17], [-8.21, 4.97, 49.99], [-8.22, 4.95, 47.22], [-9.37, 6.94, 46.04], [-10.52, 4.95, 44.05], [-8.22, 4.95, 42.05], [-9.37, 6.94, 40.88], [-9.36, 6.96, 38.1], [-8.21, 4.97, 36.92], [-10.49, 4.96, 34.91], [-9.37, 6.97, 32.88], [-8.15, 4.94, 31.81]], "relaxed_positions_A": [[-9.19, 0.08, 7.58], [-6.9, 6.65, 9.05], [-9.21, 2.64, 9.07], [-6.9, 1.4, 10.82], [-4.59, 5.35, 11.15], [-9.2, 0.0, 12.88], [-6.9, 3.99, 12.88], [-9.2, 2.66, 14.76], [-6.9, 6.64, 14.76], [-6.9, 1.33, 16.64], [-4.6, 5.31, 16.64], [-6.9, 3.99, 18.51], [-9.2, 7.97, 18.51], [-9.2, 2.66, 20.39], [-6.9, 6.64, 20.39], [-9.2, 5.31, 22.27], [-6.9, 1.33, 22.27], [-6.87, 4.03, 24.24], [-9.19, 7.93, 24.07], [-6.95, 6.72, 25.85], [-9.46, 2.4, 26.38], [-9.24, 5.28, 27.55], [-7.62, 1.05, 28.94], [-6.94, 4.0, 29.15], [-4.59, 0.08, 7.58], [-2.29, 6.65, 9.05], [-4.61, 2.64, 9.07], [-2.3, 1.4, 10.82], [-13.8, 5.35, 11.15], [-4.6, 0.0, 12.88], [-2.3, 3.99, 12.88], [-4.6, 2.66, 14.76], [-2.3, 6.64, 14.76], [-2.3, 1.33, 16.64], [0.0, 5.31, 16.64], [-2.3, 3.99, 18.51], [-4.6, 7.97, 18.51], [-4.6, 2.66, 20.39], [-2.3, 6.64, 20.39], [-4.6, 5.31, 22.27], [-2.3, 1.33, 22.27], [-2.33, 4.01, 24.19], [-4.56, 0.04, 24.14], [-2.2, 6.66, 25.85], [-4.59, 2.93, 25.98], [-4.45, 5.56, 27.58], [-2.08, 1.35, 28.82], [-3.15, 4.01, 29.74], [-13.79, 0.08, 7.58], [-11.5, 6.65, 9.05], [-0.01, 2.64, 9.07], [-11.5, 1.4, 10.82], [-9.2, 5.35, 11.15], [0.0, 0.0, 12.88], [-11.5, 3.99, 12.88], [0.0, 2.66, 14.76], [-11.5, 6.64, 14.76], [-11.5, 1.33, 16.64], [-9.2, 5.31, 16.64], [-11.5, 3.99, 18.51], [0.0, 0.0, 18.51], [0.0, 2.66, 20.39], [-11.5, 6.64, 20.39], [0.0, 5.31, 22.27], [-11.5, 1.33, 22.27], [-11.53, 3.87, 24.22], [-13.77, 0.04, 24.03], [-11.7, 6.77, 26.04], [0.03, 2.6, 26.51], [-0.01, 5.37, 27.96], [-11.64, 1.22, 28.09], [-11.37, 5.04, 29.55], [-5.94, 4.95, 56.34], [-4.79, 2.96, 55.09], [-7.09, 2.96, 53.13], [-5.94, 4.95, 51.09], [-4.79, 2.96, 49.92], [-4.79, 2.94, 47.14], [-5.94, 4.93, 45.96], [-7.09, 2.94, 43.97], [-4.79, 2.94, 41.98], [-5.94, 4.93, 40.8], [-5.94, 4.95, 38.02], [-4.79, 2.96, 36.84], [-7.08, 2.95, 34.86], [-5.94, 5.01, 33.05], [-4.88, 3.01, 31.9], [-2.49, 2.96, 56.34], [-1.34, 0.96, 55.09], [-3.64, 0.97, 53.13], [-2.49, 2.96, 51.09], [-1.34, 0.96, 49.92], [-1.34, 0.95, 47.14], [-2.49, 2.94, 45.96], [-3.64, 0.95, 43.97], [-1.34, 0.95, 41.98], [-2.49, 2.94, 40.8], [-2.49, 2.96, 38.02], [-1.34, 0.97, 36.84], [-3.66, 0.94, 34.86], [-2.47, 2.95, 32.96], [-1.47, 0.99, 31.59], [-5.94, 0.97, 56.34], [-4.79, 6.94, 55.09], [-7.09, 6.94, 53.13], [-5.94, 0.97, 51.09], [-4.79, 6.94, 49.92], [-4.79, 6.92, 47.14], [-5.94, 0.95, 45.96], [-7.09, 6.93, 43.97], [-4.79, 6.93, 41.98], [-5.94, 0.95, 40.8], [-5.94, 0.96, 38.02], [-4.79, 6.94, 36.84], [-7.08, 6.96, 34.87], [-5.89, 0.9, 32.85], [-4.86, 6.88, 31.27], [-2.49, 6.94, 56.34], [-1.34, 4.95, 55.09], [-3.64, 4.95, 53.13], [-2.49, 6.94, 51.09], [-1.34, 4.95, 49.92], [-1.34, 4.93, 47.14], [-2.49, 6.92, 45.96], [-3.64, 4.93, 43.97], [-1.34, 4.93, 41.98], [-2.49, 6.93, 40.8], [-2.49, 6.94, 38.02], [-1.34, 4.95, 36.84], [-3.64, 4.98, 34.86], [-2.52, 6.99, 32.83], [-1.32, 4.99, 31.85], [-12.84, 4.95, 56.34], [-11.69, 2.96, 55.09], [-0.19, 2.96, 53.13], [-12.84, 4.95, 51.09], [-11.69, 2.96, 49.92], [-11.69, 2.94, 47.14], [-12.85, 4.93, 45.96], [-0.19, 2.94, 43.97], [-11.69, 2.94, 41.98], [-12.85, 4.93, 40.8], [-12.84, 4.95, 38.02], [-11.69, 2.96, 36.84], [-0.17, 2.95, 34.9], [-12.8, 4.95, 32.87], [-11.62, 2.96, 31.62], [-9.39, 2.96, 56.34], [-8.24, 0.96, 55.09], [-10.54, 0.97, 53.13], [-9.39, 2.96, 51.09], [-8.24, 0.96, 49.92], [-8.24, 0.95, 47.14], [-9.39, 2.94, 45.96], [-10.54, 0.95, 43.97], [-8.24, 0.95, 41.98], [-9.39, 2.94, 40.8], [-9.39, 2.96, 38.02], [-8.24, 0.97, 36.84], [-10.55, 0.94, 34.86], [-9.39, 2.9, 32.87], [-8.17, 0.95, 31.69], [-12.84, 0.97, 56.34], [-11.69, 6.94, 55.09], [-0.19, 6.94, 53.13], [-12.84, 0.97, 51.09], [-11.69, 6.94, 49.92], [-11.69, 6.92, 47.14], [-12.85, 0.95, 45.96], [-0.19, 6.93, 43.97], [-11.69, 6.93, 41.98], [-12.85, 0.95, 40.8], [-12.84, 0.96, 38.02], [-11.69, 6.94, 36.84], [-0.19, 6.96, 34.85], [-12.9, 1.0, 32.61], [-11.64, 6.98, 31.67], [-9.39, 6.94, 56.34], [-8.24, 4.95, 55.09], [-10.54, 4.95, 53.13], [-9.39, 6.94, 51.09], [-8.24, 4.95, 49.92], [-8.24, 4.93, 47.14], [-9.39, 6.92, 45.96], [-10.54, 4.93, 43.97], [-8.24, 4.93, 41.98], [-9.39, 6.93, 40.8], [-9.39, 6.94, 38.02], [-8.24, 4.95, 36.84], [-10.5, 4.94, 34.84], [-9.36, 6.95, 32.83], [-8.18, 4.91, 31.7]], "largest_force_eV_per_A": 0.032}, "notes_on_the_results": {"warnings": ["PbTe's bare levels, and so the dipole, are those of its partly filled plane, and may be far from a real surface's. So may the line-up, where the crystals hardly bond.", "Spin–orbit coupling may close or invert PbTe's gap, so its edges may be out by a few tenths of an eV.", "The slab of SrIn₂P₂ carries a field. The values are less sure for that.", "Alone, the slab of SrIn₂P₂ has states deep in its gap, as a face that isn't fully reconstructed does. Its bare levels, the dipole and the work may therefore be far from a real surface's, and so may the line-up where the crystals hardly bond.", "The joined cell has next to no gap in r²SCAN, so the offsets depend on how the states there are filled.", "The joined cell has rearranged, moving an atom of Te in PbTe by 1.3 Å, and another search could end elsewhere.", "The comparison with measurements had no search of the whole zone, and took every spin–orbit shift from r²SCAN, so it doesn't test how the edges of PbTe are found here."], "why_null": "Values of valence_offset_eV, conduction_offset_eV, interface_dipole_eV and alignment that aren't known to be sound are left out."}, "run_times": ["structure search with the learned potential PET-MAD and D3 (192 atoms): 245 s on 16 vCPUs (AMD EPYC).", "r²SCAN+rVV10 potentials and edges of a bulk crystal in our DFT code, 2 runs (2 to 10 atoms): 7 to 8 s each on 16 vCPUs (Intel Xeon).", "HSE06 band edges of a bulk crystal in our DFT code, 2 runs (2 to 10 atoms): 7 s each on 16 vCPUs (AMD EPYC).", "r²SCAN+rVV10 relaxation of a slab in our DFT code, 3 runs (72 to 192 atoms): 82 to 1,208 s each on 16 vCPUs (AMD EPYC, Intel Xeon).", "r²SCAN+rVV10 single point of a slab in our DFT code (192 atoms): 541 s on 60 vCPUs (Intel Xeon).", "r²SCAN+rVV10 single point of a slab in our DFT code, 2 runs (72 to 120 atoms): 92 to 138 s each on 16 vCPUs (AMD EPYC).", "HSE06 band edges of PbTe, at listed points and over the zone, in our DFT code (2 atoms): 8 s on 16 vCPUs (AMD EPYC).", "HSE06 band edges of PbTe over the zone, without and with spin–orbit coupling, each started from r²SCAN, in our DFT code (2 atoms): 23 s on 16 vCPUs (Intel Xeon).", "HSE06 band edges of SrIn₂P₂, at listed points and over the zone, in our DFT code (10 atoms): 15 s on 16 vCPUs (AMD EPYC)."]}